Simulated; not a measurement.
{"formula": "BeAs2", "space_group": "P2_1/c", "property": "orbital make-up of the electronic states", "method": {"name": "r²SCAN, with Löwdin's projections of the states", "program": "our DFT code", "known_error": "In our tests on 61 crystals, our DFT code and VASP agreed within 0.05 eV on a centre and 1 point on a share nine times in ten, but another choice of orbitals often changes a share by 10 to 60% of itself, and typically moves a centre by 0.1 eV, or by 0.3 for an early metal's d and 0.7 for a metal's p."}, "notes": ["Our DFT code projects the states on free atoms' orbitals, made orthogonal by Löwdin's method, and our own script averages over energy, so counts and shares are approximate.", "A shell's centre is the mean energy of the middle 80% of its filled states, over all its element's atoms, and its marks are the means around their 10% and 90% points. Its count includes its share of the bonds, so a formally empty shell has one too.", "Energies are from the valence-band top, and states are counted down to −17 eV. A shell may have gaps between its marks, so its centre is a mean and needn't be a level. Weight in a distant band can pull a mark far out, and the centre too.", "The shares of the highest filled and the lowest empty state are means over any states that are degenerate with them. Those within 0.3 eV can differ, since a flatter band nearby can outweigh that state.", "The rest of the states lies in shells that aren't named, such as most elements' outer s, or in no orbital, as between the atoms."], "structure": {"cell": {"a": 8.656, "b": 7.284, "c": 7.528, "beta": 102.58}, "sites": [["Be", "4e", 0.0925, 0.2488, 0.3983], ["Be", "4e", 0.3852, 0.5955, 0.7214], ["As", "4e", 0.0465, 0.7472, 0.3865], ["As", "4e", 0.241, 0.5046, 0.4462], ["As", "4e", 0.2394, 0.5073, 0.9234], ["As", "4e", 0.3983, 0.5861, 0.224]], "relaxed_in": "r²SCAN", "starting_structure": "a guess, made by putting other elements into another crystal's structure, and relaxing or resizing it with learned potentials"}, "values": {"filled_shells": {"As 4s": {"electrons_per_atom": 1.4, "centre_eV": -10.97, "lower_mark_eV": -13.5, "upper_mark_eV": -6.9}, "As 4p": {"electrons_per_atom": 3.3, "centre_eV": -3.2, "lower_mark_eV": -7.3, "upper_mark_eV": -1.1}}, "shares_within_0.3_eV_of_the_valence_band_top_percent": {"As 4p": 74, "As 4s": 2, "the rest": 25}, "shares_within_0.3_eV_of_the_conduction_band_bottom_percent": {"As 4p": 56, "As 4s": 20, "the rest": 24}, "shares_of_the_highest_filled_state_percent": {"As 4p": 76, "As 4s": 1, "the rest": 23}, "shares_of_the_lowest_empty_state_percent": {"As 4p": 50, "As 4s": 23, "the rest": 26}}, "ground_state": {"method": "r²SCAN", "program": "our DFT code", "energy_above_hull_meV_per_atom": 0, "magnetic_order": "none"}, "notes_on_the_results": {"notes": ["The remaining notes are on the crystal's structure and ground state.", "At its size, the gap in r²SCAN is typically 20 to 40% too narrow, by our tests, and can be under half the real one."]}, "run_times": {"this_property": ["Our DFT code, r²SCAN single point with density of states (24 atoms, 48 k-points, 448-point k-mesh for the density of states): 48 s on 16 vCPUs (AMD EPYC)."]}}